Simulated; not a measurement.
{"material": "Fd-3m Si(111) on P-3m1 HfSe₂(0001)", "family": "junctions of semiconductors and insulators", "design": {"substrate": "HfSe2", "film": "Si", "fit": 1}, "method": "One abrupt interface between two stoichiometric slabs in vacuum, at 0 K, with the film strained to the substrate. Indices are on the axes of each space group's standard setting. Each crystal was relaxed beforehand in r²SCAN+rVV10 in VASP. The learned potential PET-MAD ranked its faces and endings, and with D3 chose the arrangement, and but for magnetic metals and some other magnets set the film's thinning and inner displacements and each slab's far face, which DFT holds as they are. r²SCAN+rVV10 in our DFT code (PAW, 480 eV, dipole correction) relaxed up to 6 Å on each side of the interface, and the same atoms of each slab alone, for up to three pairs of endings. The values are those of the pair with the highest work of separation less the cost of its two cuts, which is the potential's less what the bare slabs gain in DFT. A bare slab of diamond, Si, Ge or SiC is then run again, as a single point, from parallel spins on its atoms that lack a fourth neighbour. If that lowers it by over 0.02 J/m², the joined cell is run from the same start. A cell that spin lowers by over 0.005 J/m², and leaves with a force of over 0.3 eV/Å, is relaxed again with it, and each cell's lowest state counts. That is done for the first pair of endings, and for any other that trails it by less than the first's bare slabs gain plus 0.15 J/m², and their ranking then counts each joined cell's gain too. Band edges are those of the unstrained bulk crystals in HSE06, plus any spin–orbit shift, lined up by the atoms' potentials in each slab's middle, and followed to the interface along any field there. The spin–orbit shifts of HfSe₂ are from r²SCAN in VASP.", "check_against_measurements": {"summary": "The valence offsets were compared with published measurements on 103 pairs, whatever face was measured, and the conduction offsets on 40, many of them derived from measured gaps. They were 0.91 and 0.93 eV off (root mean square). Half of the valence offsets were within 0.38 eV, but 19 missed by over 1 eV, and the worst by 3.9 eV. Sorted afterwards, those with a face that is said to be made neutral by a partly filled plane, or with a warning of a field, did no better than predicting no change, and those with a gap of over 6 eV were about 1.2 eV off. The work and the dipole are unchecked. About a fifth of the library was added after this comparison: most of its magnets, ordered alloys and semimetals, every crystal of over 24 atoms, and those with Pr, Nd or a noble gas.", "properties": {"valence offset": {"bar": "missed, with a mean error in a change of 0.92 eV, against a bar of 0.35 and 1.76 for predicting no change", "least_change_taken_as_resolved": "0.95 eV"}, "conduction offset": {"bar": "missed, with a mean error in a change of 0.70 eV, against a bar of 0.35 and 1.42 for predicting no change", "least_change_taken_as_resolved": "0.95 eV"}}}, "known_limit": "Our DFT code often warns that a k-mesh, which is shifted off Γ, lacks the crystal's symmetry. For 107 bulk crystals with that warning, the HSE06 gaps were within 0.1 eV of VASP's. Its effect on the slabs is untested.", "warnings": ["Nothing tests how far the two crystals would react in time, or whether this interface could be grown. Other faces, endings or oxygen contents can give very different values."], "caution": "Some of these results are doubtful; see the notes after them.", "substrate": {"formula": "HfSe2", "space_group": "P-3m1", "lattice_lengths_A": [3.755, 3.755, 6.19], "face": "(0001)", "cells_in_the_ending": 1, "outer_planes_before_relaxing": "Se, Hf at 1.6 Å", "on_the_relaxed_bare_face": "each element's outermost atom lies at a depth of 0.0 Å for Se and 1.6 Å for Hf", "hse06_gap_eV": 1.0, "r2scan_rvv10_gap_without_spin_orbit_coupling_eV": 0.78, "spin_orbit_coupling_included": true, "bare_ionisation_energy_eV": 5.86, "bare_electron_affinity_eV": 4.87}, "film": {"formula": "Si", "space_group": "Fd-3m", "lattice_lengths_A": [5.431, 5.431, 5.431], "face": "(111)", "cells_in_the_ending": 1, "outer_planes_before_relaxing": "Si, Si at 0.8 Å", "note": "The lattice lengths are the unstrained crystal's, and the bare levels the strained film's.", "hse06_gap_eV": 1.12, "r2scan_rvv10_gap_without_spin_orbit_coupling_eV": 0.72, "spin_orbit_coupling_included": false, "bare_ionisation_energy_eV": 5.05, "bare_electron_affinity_eV": 3.94}, "fit": "1 cell of Si(111) on 1 of HfSe₂(0001), with [1-10] along [11-20], in 12.2 Å² and 29 atoms; the film is strained by −2.2% and −2.2% in the plane and +1.2% along its normal", "values": {"valence_offset_eV": -0.07, "conduction_offset_eV": 0.05, "work_of_separation_J_per_m2": 0.71, "shortest_distance_across_A": 2.42, "interface_dipole_eV": -0.88, "alignment": "between types I and II, as the two conduction edges are nearly level"}, "standard_errors": {}, "definitions": {"valence_offset_eV": "The film's valence edge less the substrate's.", "conduction_offset_eV": "The film's conduction edge less the substrate's.", "work_of_separation_J_per_m2": "The energy to part the interface into two relaxed slabs, with the film still strained.", "shortest_distance_across_A": "The shortest distance between an atom of the substrate and one of the film.", "interface_dipole_eV": "How far joining raises the film's levels against the substrate's, from where a common vacuum level puts them."}, "search": ["the learned potential PET-MAD, with D3's dispersion, relaxed 32 placings, and has a work of separation of 0.99 J/m² for this one", "HfSe₂ ends, before relaxing and in one cell of its face, in Se, Hf at 1.6 Å", "Si ends, before relaxing and in one cell of its face, in Si, Si at 0.8 Å", "the far face of Si, away from the interface, is capped with hydrogen, which the count of atoms includes"], "other_endings": [], "bonding": "shortest distance across 2.42 Å (Si–Se, the film's atom first); contacts within 1.17 times their covalent radii and 0.7 Å of both atoms' shortest: Si–Se 8.2 per nm² at 2.42 Å", "structure": {"cell_A": [[3.755, 0.0, 0.0], [-1.877, 3.252, 0.0], [0.0, 0.0, 61.44]], "symbols": "Se Hf Se Se Hf Se Se Hf Se Se Hf Se Si Si Si Si Si Si Si Si Si Si Si Si Si Si Si Si H", "substrate_atoms": 12, "positions_from_the_learned_potential_A": [[1.87, 1.08, 6.51], [1.87, 3.25, 8.07], [-0.0, 2.17, 9.62], [1.88, 1.08, 12.73], [0.0, 0.0, 14.28], [-0.0, 2.17, 15.84], [1.88, 1.08, 18.92], [0.0, 0.0, 20.47], [-0.0, 2.17, 22.03], [1.89, 1.09, 25.02], [0.02, 0.0, 26.52], [0.02, 2.17, 28.15], [-1.85, 3.24, 53.43], [1.91, 1.07, 52.63], [1.9, 1.06, 50.29], [0.02, 2.15, 49.47], [0.02, 2.15, 47.13], [-1.86, 3.23, 46.3], [-1.86, 3.23, 43.95], [1.9, 1.06, 43.13], [1.9, 1.06, 40.78], [0.02, 2.15, 39.96], [0.02, 2.15, 37.61], [-1.86, 3.23, 36.78], [-1.86, 3.24, 34.44], [1.89, 1.07, 33.63], [1.89, 1.07, 31.28], [0.01, 2.16, 30.52], [-1.84, 3.24, 54.93]], "relaxed_positions_A": [[1.87, 1.08, 6.51], [1.87, 3.25, 8.07], [-0.0, 2.17, 9.62], [1.88, 1.08, 12.73], [0.0, 0.0, 14.28], [0.0, 2.17, 15.84], [1.88, 1.08, 18.92], [0.0, 0.0, 20.47], [0.0, 2.17, 22.03], [1.86, 1.09, 25.02], [-0.01, 0.01, 26.52], [-0.01, 2.18, 28.14], [-1.81, 3.22, 53.5], [1.95, 1.05, 52.7], [1.94, 1.05, 50.36], [0.06, 2.13, 49.54], [0.06, 2.13, 47.2], [-1.82, 3.22, 46.38], [-1.82, 3.22, 44.03], [1.93, 1.05, 43.2], [1.93, 1.05, 40.85], [0.06, 2.13, 40.03], [0.06, 2.13, 37.68], [-1.82, 3.22, 36.86], [-1.85, 3.23, 34.51], [1.91, 1.06, 33.69], [1.9, 1.07, 31.34], [0.02, 2.15, 30.56], [-1.8, 3.22, 55.0]], "largest_force_eV_per_A": 0.02}, "spins_of_the_dangling_bonds": ["from a start with parallel spins, and in our DFT code's spheres, the one atom with a dangling bond on Si's joining face keeps 0.23 µB when it's bare, and next to none in the joined cell", "spin on the dangling bonds of its joining face lowers Si's bare slab by 0.24 J/m², once it's relaxed again", "starting the dangling bonds with spin lowers the joined cell by next to nothing"], "notes_on_the_results": {"warnings": ["Alone, the slab of Si isn't fully reconstructed, and only its spins keep states out of the depths of its gap. Its bare levels, the dipole and the work may therefore be far from a real surface's, and so may the line-up where the crystals hardly bond.", "The joined cell has next to no gap in r²SCAN, so the offsets depend on how the states there are filled.", "The dangling bonds' spins were started only in the collinear ways that the method names, on structures that were found without them. r²SCAN often favours magnetism too much, and the real face may have none."]}, "run_times": ["structure search with the learned potential PET-MAD and D3 (29 atoms): 87 s on 16 vCPUs (AMD EPYC).", "r²SCAN+rVV10 potentials and edges of a bulk crystal in our DFT code, 2 runs (2 to 3 atoms): 3 to 5 s each on 16 vCPUs (AMD EPYC, Intel Xeon).", "HSE06 band edges of a bulk crystal in our DFT code, 2 runs (2 to 3 atoms): 6 s each on 16 vCPUs (AMD EPYC, Intel Xeon).", "r²SCAN+rVV10 relaxation of a slab in our DFT code, 3 runs (12 to 29 atoms): 22 to 90 s each on 16 vCPUs (Intel Xeon).", "r²SCAN+rVV10 single point of a slab in our DFT code, 3 runs (12 to 29 atoms): 13 to 99 s each on 16 vCPUs (Intel Xeon).", "r²SCAN+rVV10 single point of a slab, from further starts of its spins, in our DFT code, 3 runs (17 to 29 atoms): 14 to 222 s each on 16 vCPUs (AMD EPYC, Intel Xeon).", "r²SCAN+rVV10 relaxation of a slab, from further starts of its spins, in our DFT code (17 atoms): 68 s on 16 vCPUs (AMD EPYC).", "HSE06 band edges of HfSe₂, at listed points and over the zone, in our DFT code (3 atoms): 7 s on 16 vCPUs (AMD EPYC).", "HSE06 band edges of Si, at listed points and over the zone, in our DFT code (2 atoms): 7 s on 16 vCPUs (AMD EPYC)."]}